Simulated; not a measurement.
{"series": "Pairs of an interstitial H with a defect on a site of N in wurtzite GaN, at the charge +2", "what_changes": "the partner", "about": "These values are gathered from the members' own records, and the series may have further members that aren't given here. A pair of members is compared in the methods that have both. The methods disagree on it if two put it in opposite orders, each by more than any stated margin, and it's otherwise too close to tell if one is within that margin. Signs are counted likewise. A percentage is null where the mean size is within the margin. Agreement between methods doesn't show that they're right.", "quantities": [{"quantity": "the relaxation volume with the Fermi level tied to the conduction band's edge, in Å³", "methods_and_checks": ["Plane-wave PAW DFT, from supercells' stresses, with each method on its own lattice. Against measurements, and as a share of their mean size, HSE06 missed the volumes of 12 dopants in Si, Ge, GaAs and diamond by 20% on average, the pressure shifts of 16 levels in Si, Ge, GaAs and InP by 19%, and the traceless dipoles of 6 defects in Si and diamond by 26%, with every clear sign right. Most of those levels' shifts are largely the band's own. No other host was checked, and so no oxide or nitride."], "members": [{"member": "O on a site of N", "note": "In the search this pair lay above its separated parts at every Fermi level, so it isn't bound, and would last only while they can't move.", "HSE06": 17.7, "DD-r²SCAN": 17.2, "r²SCAN": 17.3}, {"member": "S on a site of N", "note": "In the search this pair lay above its separated parts at every Fermi level, so it isn't bound, and would last only while they can't move.", "HSE06": 29.6, "DD-r²SCAN": 29.1, "r²SCAN": 29.2}], "agreement": {"margin": 0.7, "all methods": {"on_each_member's_sign": {"agree": 2, "disagree": 0}, "on_each_pair's_order": {"agree": 1, "disagree": 0}}, "DD-r²SCAN against HSE06": {"on_each_member's_sign": {"agree": 2, "disagree": 0}, "on_each_pair's_order": {"agree": 1, "disagree": 0}, "mean_difference": -0.5, "mean_absolute_difference_as_percent_of_the_mean_size": 2.1, "mean_absolute_difference_in_changes_between_members_as_percent_of_their_mean_size": 0.0}, "r²SCAN against HSE06": {"on_each_member's_sign": {"agree": 2, "disagree": 0}, "on_each_pair's_order": {"agree": 1, "disagree": 0}, "mean_difference": -0.4, "mean_absolute_difference_as_percent_of_the_mean_size": 1.7, "mean_absolute_difference_in_changes_between_members_as_percent_of_their_mean_size": 0.0}}}]}